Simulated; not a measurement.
{"formula": "Bi6MgO7(PO4)2", "space_group": "C2", "property": "band gap", "method": {"name": "HSE06, without phonons or spin–orbit coupling, but for the values that name the coupling", "program": "dft", "known_error": "In our tests on 56 compounds of Tl, Pb or Bi, HSE06 without spin–orbit coupling missed the measured gap by 0.5 eV on average, and was usually too wide."}, "notes": ["The change that spin–orbit coupling makes to the gap is from HSE06 made self-consistent with it.", "HSE06's band edges weren't searched for again with the coupling, so its gap with that may really be narrower.", "In our tests on 16 gaps under 4 eV, HSE06 with the coupling was 0.2 eV narrower than measured on average, and it can be 1 eV narrower in an ionic crystal.", "Coordinates of k are in the reciprocal axes of the conventional cell."], "caution": "The crystal's structure or ground state is in some doubt; see the notes after the results.", "structure": {"cell": {"a": 15.386, "b": 5.468, "c": 16.961, "beta": 104.05}, "sites": [["Bi", "4c", 0.0273, 0, 0.7416], ["Bi", "4c", 0.0306, 0.4316, 0.407], ["Bi", "4c", 0.068, 0.433, 0.9214], ["Bi", "4c", 0.0977, 0.9321, 0.0868], ["Bi", "4c", 0.1474, 0.4662, 0.2397], ["Bi", "4c", 0.21, 0.9065, 0.3896], ["Mg", "4c", 0.1831, 0.4687, 0.7588], ["P", "4c", 0.1374, 0.8426, 0.5857], ["P", "4c", 0.2133, 0.959, 0.893], ["O", "2a", 0, 0.2075, 0], ["O", "2a", 0, 0.713, 0], ["O", "4c", 0.0213, 0.1712, 0.1601], ["O", "4c", 0.0371, 0.6647, 0.1598], ["O", "4c", 0.0403, 0.8199, 0.5969], ["O", "4c", 0.0623, 0.363, 0.7053], ["O", "4c", 0.0957, 0.1501, 0.3394], ["O", "4c", 0.1031, 0.6349, 0.3404], ["O", "4c", 0.1486, 0.6929, 0.5117], ["O", "4c", 0.1611, 0.1106, 0.5778], ["O", "4c", 0.1718, 0.9642, 0.9659], ["O", "4c", 0.1695, 0.1724, 0.835], ["O", "4c", 0.1836, 0.4923, 0.0872], ["O", "4c", 0.189, 0.7166, 0.8448], ["O", "4c", 0.2081, 0.83, 0.262], ["O", "4c", 0.2003, 0.7231, 0.6633]], "relaxed_in": "r²SCAN", "starting_structure": "a guess, made by putting other elements into another crystal's structure, and relaxing or resizing it with learned potentials"}, "values": {"band_gap_eV": 4.2, "gap_type": "direct", "valence_top_at": "zone-boundary point k = (0, 0, 0.5)", "conduction_bottom_at": "zone-boundary point k = (0, 0, 0.5)", "least_direct_gap_eV": 4.2, "band_gap_with_spin_orbit_eV": 3.81, "least_direct_gap_with_spin_orbit_eV": 3.81}, "ground_state": {"method": "r²SCAN", "program": "dft", "energy_above_hull_meV_per_atom": 0, "band_gap_eV": 3.43, "band_gap_with_spin_orbit_eV": 3.05, "magnetic_order": "none"}, "notes_on_the_results": {"notes": ["The remaining notes are on the crystal's structure and ground state.", "The ground state's band edges weren't searched for again with spin–orbit coupling, so its gap with that may be too wide."]}, "run_times": {"this_property": ["HSE06 single point with band energies (48 atoms, 15 k-points, bands at 5 k-points): 81 s on 32 vCPUs (AMD EPYC).", "HSE06 single point with band energies (48 atoms, 9 k-points, bands at 1 k-point): 50 s on 16 vCPUs (AMD EPYC).", "HSE06+SOC single point with band energies (48 atoms, 9 k-points, bands at 1 k-point): 4.1 min on 32 vCPUs (AMD EPYC).", "Together these used 3.1 vCPU-hours."]}}